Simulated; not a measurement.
{"subject": "Diffusion of Ag's own atoms along the Σ17 (410)[001] symmetric tilt boundary of Ag (fcc)", "series": ["Solutes and the host's own atoms diffusing along the Σ17 (410)[001] symmetric tilt boundary of Ag (fcc), in which the moving element changes", "Diffusion of the host's own atoms along grain boundaries of Ag (fcc), in which the boundary changes", "Diffusion of the host's own atoms along the Σ17 (410)[001] symmetric tilt boundary of metals, in which the host changes"], "method": "Plane-wave PAW r²SCAN, at a cutoff of 420 eV, with no spin–orbit coupling, zero-point energy, tunnelling or entropy. The periodic cell has 156 sites and one defect, 10.5 Å from its images. Its size is fixed, as are the atoms at its second boundary, 13.3 Å away. The perfect crystal's cell has 108 sites, and meshes that are about as dense. A learned potential proposed the defect's forms and the hops between them, some of several atoms at once, within about 4.5 Å of the boundary. An optimiser of ours then relaxed on r²SCAN's forces the forms that might be lowest, and the forms and saddles of the lowest routes, aiming at 0.03 eV/Å, on 4 k-points and with a Gaussian smearing of 0.25 eV. Those runs had no spin. Each relaxed hop was traced from end to end, in steps that move no atom by more than about 1 Å, so a short one may have no points but its ends and its top. No frequencies were calculated. Each energy is a single point on 20 k-points, with a search for lower electronic states, extrapolated from a smearing of 0.15 eV. There the program solves a few k-points and interpolates to the rest, and the search's trials take a coarser mesh. The other methods are such single points on r²SCAN's deciding structures, on 20 k-points, scaled to their own volume of Ag: PBEsol (330 eV, lengths × 0.9869) and RPBE (330 eV, lengths × 1.0255). Lengths, charges and moments are r²SCAN's. A route is a chain of hops that carries the defect on without end, at least partly along the named direction, and its migration barrier is its highest point over that defect's lowest form. An activation energy adds the cost of forming that defect, with the host's atoms taken from or given to the perfect crystal.", "known_errors": "In random cases without a gap, a second search, twice as hard and on another potential, changed the easiest direction's value by 0.03 eV on average (2% of the mean value), and by over 0.1 eV in 4 of 32, and the other direction's by 0.02 eV on average (1% of the mean value), and by over 0.1 eV in 3 of 32. In tests, mostly of metals' grain boundaries, a new search in a cell of about twice the area changed the easiest direction's value by 0.15 eV on average (8% of the mean value), and by over 0.1 eV in 7 of 12, and the other direction's by 0.13 eV on average (6% of the mean value), and by over 0.1 eV in 3 of 11. One ordered boundary or interface at 0 K isn't a real one, which is more disordered and has many routes.", "lab_check": "This sort missed its lab check, of activation energies in metals. Differences between guests in one metal were off by 0.41 eV, or 148% of their measured size. Differences between metals' self-diffusion were off by 0.50 eV, or 54% of their measured size. Most guests' measurements are of the triple product, which includes segregation, and were compared with the route's top over the guest in the perfect crystal. The median of three of our higher-energy boundaries stood for a polycrystal. Each was taken in its easiest direction, though a real polycrystal needs the harder ones too.", "clean_boundary": {"method": "r²SCAN", "crystal": "fcc", "sigma": 17, "disorientation_deg": 28.07, "energy_J_m2": 0.558, "excess_volume_A": 0.37, "work_of_separation_J_m2": 1.59, "roomiest_hole_radius_A": 2.34, "roomiest_hole_radius_in_the_bulk_A": 2.05, "repeat_in_coincidence_cells": 1, "found_by": "A search of 2,292 trials on interatomic potentials, ranked by the learned PET-MAD, varied the grains' slide, the boundary's number of atoms and its repeat, at the crystal's composition. r²SCAN relaxed the lowest candidates, and this is the lowest of those that ended soundly, or the simplest that ties with it."}, "doubts": ["Some of these results are doubtful; see the notes after them."], "in_the_perfect_crystal": [{"defect": "the Ag vacancy", "searched": {"PET-MAD": {"starts": 5, "forms": 1, "paths": 1}, "r²SCAN": {"forms": 1, "paths": 1}}, "forms": [{"form": "A", "emptiest_Ag_site_before_it_was_emptied": {"neighbours_A": {"Ag": [2.9, 2.9, 2.9, 2.9, 2.9, 2.9, 2.9, 2.9, 2.9, 2.9, 2.9, 2.9]}, "next_atom_beyond_those_A": 4.11, "Voronoi_volume_A3": 17.3}, "nearest_atom_to_that_site_now_A": 2.86, "over_the_lowest_form_eV": {"r²SCAN": 0.0}}], "formation_energy_eV": {"r²SCAN": 0.84, "PBEsol": 0.99, "RPBE": 0.66}, "main_hops": [{"hop": 1, "between_forms": ["A", "A"], "atoms_that_move_A": [["Ag", 2.83]], "Ag_at_the_top": {"neighbours_A": {"Ag": [2.68, 2.68, 2.68, 2.68, 3.12, 3.12, 3.12, 3.12]}, "next_atom_beyond_those_A": 3.8, "Voronoi_volume_A3": 21.7, "Bader_charge_e": 0.03}, "top_over_its_two_ends_eV": {"r²SCAN": [0.61, 0.61]}, "top_over_the_lowest_form_eV": {"r²SCAN": 0.61}}], "lowest_route_in_any_direction": {"hops_in_a_repeat": 1, "repeat_A": 2.9, "highest_hop": 1, "migration_barrier_eV": {"r²SCAN": 0.61, "PBEsol": 0.72, "RPBE": 0.52}}}, {"defect": "the Ag interstitial", "searched": {"PET-MAD": {"starts": 36, "forms": 2, "paths": 397}, "r²SCAN": {"forms": 1, "paths": 1, "further_tops_looked_at": 5}}, "forms": [{"form": "A", "Ag_atom_farthest_off_a_site": {"neighbours_A": {"Ag": [2.46, 2.57, 2.58, 2.58, 2.58, 2.85, 3.03, 3.04, 3.05, 3.05]}, "next_atom_beyond_those_A": 4.12, "Voronoi_volume_A3": 15.5, "from_the_nearest_Ag_site_A": 1.23, "Bader_charge_e": -0.05}, "host_atoms_well_off_their_sites": 2, "over_the_lowest_form_eV": {"r²SCAN": 0.0}}], "formation_energy_eV": {"r²SCAN": 2.99, "PBEsol": 3.49, "RPBE": 2.56}, "main_hops": [{"hop": 1, "between_forms": ["A", "A"], "atoms_that_move_A": [["Ag", 1.16], ["Ag", 0.91], ["Ag", 0.91]], "Ag_at_the_top": {"neighbours_A": {"Ag": [2.49, 2.49, 2.55, 2.56, 2.65, 2.65, 3.02, 3.03]}, "next_atom_beyond_those_A": 3.53, "Voronoi_volume_A3": 15.6, "Bader_charge_e": -0.05}, "top_over_its_two_ends_eV": {"r²SCAN": [0.07, 0.07]}, "top_over_the_lowest_form_eV": {"r²SCAN": 0.07}}], "lowest_route_in_any_direction": {"hops_in_a_repeat": 2, "repeat_A": 4.11, "highest_hop": 1, "migration_barrier_eV": {"r²SCAN": 0.07, "PBEsol": 0.09, "RPBE": 0.07}}}], "at_the_boundary": [{"defect": "the Ag vacancy", "searched": {"PET-MAD": {"starts": 42, "forms": 12, "paths": 49}, "r²SCAN": {"forms": 8, "paths": 4, "further_tops_looked_at": 2}}, "forms": [{"form": "A", "emptiest_Ag_site_before_it_was_emptied": {"height_A": 0.0, "neighbours_A": {"Ag": [2.73, 2.73, 2.74, 2.74, 2.74, 2.74, 2.81, 2.81, 2.95, 2.95]}, "next_atom_beyond_those_A": 3.8, "Voronoi_volume_A3": 16.6}, "nearest_atom_to_that_site_now_A": 2.48, "over_the_lowest_form_eV": {"r²SCAN": 0.0}}, {"form": "B", "emptiest_Ag_site_before_it_was_emptied": {"height_A": 1.33, "neighbours_A": {"Ag": [2.67, 2.73, 2.8, 2.8, 2.81, 2.86, 2.94, 2.94, 3.02, 3.02]}, "next_atom_beyond_those_A": 3.91, "Voronoi_volume_A3": 18.1}, "nearest_atom_to_that_site_now_A": 2.27, "over_the_lowest_form_eV": {"r²SCAN": 0.16}}, {"form": "C", "emptiest_Ag_site_before_it_was_emptied": {"height_A": 1.77, "neighbours_A": {"Ag": [2.74, 2.74, 2.84, 2.85, 2.85, 2.9, 2.94, 2.94, 2.97, 2.97, 3.09]}, "next_atom_beyond_those_A": 3.55, "Voronoi_volume_A3": 18.1}, "nearest_atom_to_that_site_now_A": 1.68, "host_atoms_well_off_their_sites": 3, "over_the_lowest_form_eV": {"r²SCAN": 0.2}}, {"form": "D", "emptiest_Ag_site_before_it_was_emptied": {"height_A": 1.77, "neighbours_A": {"Ag": [2.74, 2.74, 2.84, 2.85, 2.85, 2.9, 2.94, 2.94, 2.97, 2.97, 3.09]}, "next_atom_beyond_those_A": 3.55, "Voronoi_volume_A3": 18.1}, "nearest_atom_to_that_site_now_A": 2.22, "over_the_lowest_form_eV": {"r²SCAN": 0.22}}, {"form": "E", "emptiest_Ag_site_before_it_was_emptied": {"height_A": 3.18, "neighbours_A": {"Ag": [2.8, 2.8, 2.84, 2.87, 2.87, 2.9, 2.91, 2.91, 2.94, 2.96, 2.96]}, "next_atom_beyond_those_A": 3.43, "Voronoi_volume_A3": 17.6}, "nearest_atom_to_that_site_now_A": 2.32, "over_the_lowest_form_eV": {"r²SCAN": 0.29}}, {"form": "F", "emptiest_Ag_site_before_it_was_emptied": {"height_A": 2.14, "neighbours_A": {"Ag": [2.73, 2.79, 2.79, 2.86, 2.94, 2.94, 2.97, 2.97, 2.99, 2.99, 3.02, 3.3]}, "next_atom_beyond_those_A": 3.95, "Voronoi_volume_A3": 17.9}, "nearest_atom_to_that_site_now_A": 2.36, "over_the_lowest_form_eV": {"r²SCAN": 0.35}}, {"form": "G", "emptiest_Ag_site_before_it_was_emptied": {"height_A": 3.7, "neighbours_A": {"Ag": [2.85, 2.85, 2.86, 2.88, 2.89, 2.89, 2.9, 2.9, 2.9, 2.96, 2.96, 3.02]}, "next_atom_beyond_those_A": 3.8, "Voronoi_volume_A3": 17.3}, "nearest_atom_to_that_site_now_A": 2.75, "over_the_lowest_form_eV": {"r²SCAN": 0.49}}], "formation_energy_eV": {"r²SCAN": 0.36, "PBEsol": 0.42, "RPBE": 0.27}, "main_hops": [{"hop": 1, "between_forms": ["A", "A"], "atoms_that_move_A": [["Ag", 2.5], ["Ag", 2.5]], "Ag_at_the_top": {"height_A": 0.2, "neighbours_A": {"Ag": [2.69, 2.71, 2.76, 2.79, 2.85, 2.86, 2.88, 2.93, 2.95, 3.2, 3.49]}, "next_atom_beyond_those_A": 4.03, "Voronoi_volume_A3": 18.1, "Bader_charge_e": -0.02}, "top_over_its_two_ends_eV": {"r²SCAN": [0.23, 0.23]}, "top_over_the_lowest_form_eV": {"r²SCAN": 0.23}}, {"hop": 2, "between_forms": ["B", "F"], "atoms_that_move_A": [["Ag", 2.49], ["Ag", 2.29]], "Ag_at_the_top": {"height_A": 2.24, "neighbours_A": {"Ag": [2.75, 2.79, 2.84, 2.88, 2.88, 2.97, 2.98, 3.12]}, "next_atom_beyond_those_A": 3.51, "Voronoi_volume_A3": 21.3, "Bader_charge_e": 0.01}, "top_over_its_two_ends_eV": {"r²SCAN": [0.23, 0.03]}, "top_over_the_lowest_form_eV": {"r²SCAN": 0.39}}, {"hop": 3, "between_forms": ["A", "F"], "atoms_that_move_A": [["Ag", 2.19]], "Ag_at_the_top": {"height_A": 0.61, "neighbours_A": {"Ag": [2.71, 2.71, 2.79, 2.79, 2.8, 3.04, 3.04, 3.08]}, "next_atom_beyond_those_A": 3.45, "Voronoi_volume_A3": 20.5, "Bader_charge_e": 0.0}, "top_over_its_two_ends_eV": {"r²SCAN": [0.39, 0.04]}, "top_over_the_lowest_form_eV": {"r²SCAN": 0.39}}, {"hop": 4, "between_forms": ["A", "B"], "atoms_that_move_A": [["Ag", 2.57]], "Ag_at_the_top": {"height_A": 0.68, "neighbours_A": {"Ag": [2.64, 2.66, 2.66, 2.87, 2.87, 2.91, 2.99]}, "next_atom_beyond_those_A": 3.55, "Voronoi_volume_A3": 20.3, "Bader_charge_e": -0.0}, "top_over_its_two_ends_eV": {"r²SCAN": [0.4, 0.24]}, "top_over_the_lowest_form_eV": {"r²SCAN": 0.4}}], "lowest_route_along_[001]": {"hops_in_a_repeat": 1, "repeat_A": {"[001]": 4.11, "[1-40]": 0.0}, "highest_hop": 1, "migration_barrier_eV": {"r²SCAN": 0.23, "PBEsol": 0.29, "RPBE": 0.19}}, "lowest_route_along_[1-40]": {"hops_in_a_repeat": 3, "repeat_A": {"[001]": 2.05, "[1-40]": 8.46}, "highest_hop": 4, "migration_barrier_eV": {"r²SCAN": 0.4, "PBEsol": 0.48, "RPBE": 0.35}}}, {"defect": "the Ag interstitial", "searched": {"PET-MAD": {"starts": 106, "forms": 13, "paths": 182}, "r²SCAN": {"forms": 8, "paths": 4, "further_tops_looked_at": 22}}, "forms": [{"form": "A", "Ag_atom_farthest_off_a_site": {"height_A": 0.22, "neighbours_A": {"Ag": [2.66, 2.69, 2.7, 2.72, 2.74, 2.78, 2.78, 2.92, 2.92, 2.99, 3.43]}, "next_atom_beyond_those_A": 4.08, "Voronoi_volume_A3": 16.5, "from_the_nearest_Ag_site_A": 2.03, "Bader_charge_e": -0.03}, "host_atoms_well_off_their_sites": 1, "over_the_lowest_form_eV": {"r²SCAN": 0.0}}, {"form": "B", "Ag_atom_farthest_off_a_site": {"height_A": 0.14, "neighbours_A": {"Ag": [2.66, 2.7, 2.71, 2.72, 2.74, 2.75, 2.76, 2.95, 2.96, 2.99, 3.29]}, "next_atom_beyond_those_A": 4.17, "Voronoi_volume_A3": 16.4, "from_the_nearest_Ag_site_A": 2.01, "Bader_charge_e": -0.03}, "host_atoms_well_off_their_sites": 1, "over_the_lowest_form_eV": {"r²SCAN": 0.0}}, {"form": "C", "Ag_atom_farthest_off_a_site": {"height_A": 0.53, "neighbours_A": {"Ag": [2.67, 2.71, 2.72, 2.75, 2.77, 2.85, 2.87, 2.99, 3.01, 3.38, 3.38]}, "next_atom_beyond_those_A": 3.85, "Voronoi_volume_A3": 17.9, "from_the_nearest_Ag_site_A": 1.89, "Bader_charge_e": -0.02}, "host_atoms_well_off_their_sites": 2, "over_the_lowest_form_eV": {"r²SCAN": 0.04}}, {"form": "D", "Ag_atom_farthest_off_a_site": {"height_A": 1.28, "neighbours_A": {"Ag": [2.54, 2.67, 2.69, 2.71, 2.71, 2.84, 2.84, 3.0, 3.05]}, "next_atom_beyond_those_A": 3.53, "Voronoi_volume_A3": 17.3, "from_the_nearest_Ag_site_A": 1.29, "Bader_charge_e": -0.04}, "host_atoms_well_off_their_sites": 2, "over_the_lowest_form_eV": {"r²SCAN": 0.36}}, {"form": "E", "Ag_atom_farthest_off_a_site": {"height_A": 1.65, "neighbours_A": {"Ag": [2.62, 2.64, 2.66, 2.72, 2.75, 2.83, 2.88, 3.12, 3.19]}, "next_atom_beyond_those_A": 3.52, "Voronoi_volume_A3": 18.1, "from_the_nearest_Ag_site_A": 1.72, "Bader_charge_e": -0.04}, "host_atoms_well_off_their_sites": 3, "over_the_lowest_form_eV": {"r²SCAN": 0.63}}, {"form": "F", "Ag_atom_farthest_off_a_site": {"height_A": 0.1, "neighbours_A": {"Ag": [2.55, 2.57, 2.64, 2.68, 2.78, 2.88, 2.92, 3.19]}, "next_atom_beyond_those_A": 3.35, "Voronoi_volume_A3": 18.2, "from_the_nearest_Ag_site_A": 1.29, "Bader_charge_e": -0.04}, "host_atoms_well_off_their_sites": 2, "over_the_lowest_form_eV": {"r²SCAN": 0.88}}], "formation_energy_eV": {"r²SCAN": 0.15, "PBEsol": 0.2, "RPBE": 0.17}, "main_hops": [{"hop": 1, "between_forms": ["A", "A"], "atoms_that_move_A": [["Ag", 1.05]], "Ag_at_the_top": {"height_A": 0.01, "neighbours_A": {"Ag": [2.66, 2.74, 2.74, 2.91, 2.92]}, "next_atom_beyond_those_A": 3.28, "Voronoi_volume_A3": 20.7, "Bader_charge_e": 0.03}, "top_over_its_two_ends_eV": {"r²SCAN": [0.03, 0.03]}, "top_over_the_lowest_form_eV": {"r²SCAN": 0.03}}, {"hop": 2, "between_forms": ["A", "A"], "atoms_that_move_A": [["Ag", 2.44], ["Ag", 2.23]], "Ag_at_the_top": {"height_A": 0.83, "neighbours_A": {"Ag": [2.68, 2.68, 2.71, 2.75, 2.82, 2.85, 2.87, 2.9]}, "next_atom_beyond_those_A": 3.34, "Voronoi_volume_A3": 18.5, "Bader_charge_e": -0.01}, "top_over_its_two_ends_eV": {"r²SCAN": [0.05, 0.05]}, "top_over_the_lowest_form_eV": {"r²SCAN": 0.05}}, {"hop": 3, "between_forms": ["C", "D"], "atoms_that_move_A": [["Ag", 2.18], ["Ag", 1.1]], "Ag_at_the_top": {"height_A": 1.08, "neighbours_A": {"Ag": [2.54, 2.62, 2.75, 2.76, 2.79, 2.98, 3.07, 3.12]}, "next_atom_beyond_those_A": 3.27, "Voronoi_volume_A3": 18.8, "Bader_charge_e": -0.01}, "top_over_its_two_ends_eV": {"r²SCAN": [0.41, 0.09]}, "top_over_the_lowest_form_eV": {"r²SCAN": 0.45}}, {"hop": 4, "between_forms": ["D", "C"], "atoms_that_move_A": [["Ag", 2.61], ["Ag", 2.38], ["Ag", 2.36], ["Ag", 1.22], ["Ag", 1.01]], "Ag_at_the_top": {"height_A": 2.18, "neighbours_A": {"Ag": [2.62, 2.64, 2.68, 2.72, 2.84, 2.85, 2.91, 3.18, 3.21, 3.3]}, "next_atom_beyond_those_A": 3.64, "Voronoi_volume_A3": 18.2, "Bader_charge_e": -0.01}, "top_over_its_two_ends_eV": {"r²SCAN": [0.42, 0.75]}, "top_over_the_lowest_form_eV": {"r²SCAN": 0.79}}], "lowest_route_along_[001]": {"hops_in_a_repeat": 2, "repeat_A": {"[001]": 4.1, "[1-40]": 0.0}, "highest_hop": 2, "migration_barrier_eV": {"r²SCAN": 0.05, "PBEsol": 0.06, "RPBE": 0.05}}, "lowest_route_along_[1-40]": {"hops_in_a_repeat": 2, "repeat_A": {"[001]": 2.05, "[1-40]": 8.46}, "highest_hop": 4, "migration_barrier_eV": {"r²SCAN": 0.79, "PBEsol": 0.95, "RPBE": 0.66}}}], "result": {"in the perfect crystal": {"carried_in_r²SCAN_by": "the Ag vacancy", "activation_energy_eV": {"r²SCAN": 1.45, "PBEsol": 1.72, "RPBE": 1.18}}, "along [001]": {"carried_in_r²SCAN_by": "the Ag interstitial", "activation_energy_eV": {"r²SCAN": 0.2, "PBEsol": 0.26, "RPBE": 0.22}}, "along [1-40]": {"carried_in_r²SCAN_by": "the Ag vacancy", "activation_energy_eV": {"r²SCAN": 0.77, "PBEsol": 0.9, "RPBE": 0.62}}, "easiest_direction_less_the_perfect_crystal_eV": {"r²SCAN": -1.24, "PBEsol": -1.45, "RPBE": -0.96}, "agreement": "The methods agree on the sign. In r²SCAN, PBEsol and RPBE the activation energy is lower along the boundary. They span 0.49 eV, or 34% of the largest.", "log10_rates": {"about": "The common logarithm of (kT/h) exp(−E/kT), per second, with that activation energy as E. The prefactor is assumed, and entropies and correlation are left out, so it may be off by a few powers of ten.", "at_100_C": {"easiest direction": {"r²SCAN": 10.2, "PBEsol": 9.4, "RPBE": 9.9, "spread": 0.8}, "perfect crystal": {"r²SCAN": -6.7, "PBEsol": -10.3, "RPBE": -3.0, "spread": 7.3}}, "at_400_C": {"easiest direction": {"r²SCAN": 11.6, "PBEsol": 11.2, "RPBE": 11.5, "spread": 0.4}, "perfect crystal": {"r²SCAN": 2.3, "PBEsol": 0.3, "RPBE": 4.3, "spread": 4.0}}}}, "structures": {"of": "the Ag interstitial, at the boundary, relaxed in r²SCAN", "cell_A": [[6.1576, -8.4628, 0.0], [6.1576, 8.4628, 0.0], [0.0, 0.0, 26.6189]], "boundary_at_z_A": 13.31, "symbols": "Ag Ag Ag Ag Ag Ag Ag Ag Ag Ag Ag Ag Ag Ag Ag Ag Ag Ag Ag Ag Ag Ag Ag Ag Ag Ag Ag Ag Ag Ag Ag Ag Ag Ag Ag Ag Ag Ag Ag Ag Ag Ag Ag Ag Ag Ag Ag Ag Ag Ag Ag Ag Ag Ag Ag Ag Ag Ag Ag Ag Ag Ag Ag Ag Ag Ag Ag Ag Ag Ag Ag Ag Ag Ag Ag Ag Ag Ag Ag Ag Ag Ag Ag Ag Ag Ag Ag Ag Ag Ag Ag Ag Ag Ag Ag Ag Ag Ag Ag Ag Ag Ag Ag Ag Ag Ag Ag Ag Ag Ag Ag Ag Ag Ag Ag Ag Ag Ag Ag Ag Ag Ag Ag Ag Ag Ag Ag Ag Ag Ag Ag Ag Ag Ag Ag Ag Ag Ag Ag Ag Ag Ag Ag Ag Ag Ag Ag Ag Ag Ag Ag Ag Ag Ag Ag Ag Ag", "lowest_form_A": [[2.05, 0.47, 0.0], [2.05, 6.83, 0.0], [0.0, 2.59, 0.0], [0.0, 5.06, 1.33], [2.05, 3.0, 1.78], [2.05, 3.0, 24.84], [0.0, 5.06, 25.29], [6.16, 0.47, 0.0], [6.16, 6.83, 0.0], [4.11, 2.59, 0.0], [4.11, 5.06, 1.33], [6.16, 3.0, 1.78], [6.16, 3.0, 24.84], [4.11, 5.06, 25.29], [10.26, 0.47, 0.0], [10.26, 6.83, 0.0], [8.21, 2.59, 0.0], [8.21, 5.06, 1.33], [10.26, 3.0, 1.78], [10.26, 3.0, 24.84], [8.21, 5.06, 25.29], [0.0, 0.89, 2.13], [0.0, 7.51, 2.53], [2.06, 5.55, 3.16], [0.01, 3.48, 3.69], [2.07, 1.47, 4.15], [2.05, 7.99, 4.63], [0.01, 6.02, 5.1], [2.08, 4.0, 5.64], [0.03, 2.01, 6.14], [2.08, 0.03, 6.64], [2.05, 6.5, 7.11], [0.01, 4.54, 7.57], [2.09, 2.52, 8.15], [0.03, 0.5, 8.61], [-0.0, 7.06, 9.1], [2.02, 5.02, 9.61], [-0.07, 2.97, 9.93], [2.05, 1.02, 10.7], [2.06, 7.62, 11.15], [-0.04, 5.6, 11.49], [1.55, 3.34, 12.02], [0.16, 7.94, 13.32], [-0.12, 1.53, 13.59], [2.09, 5.8, 13.28], [1.91, 3.33, 14.73], [0.0, 5.41, 15.1], [2.06, 7.48, 15.49], [2.03, 0.87, 15.93], [-0.08, 2.87, 16.54], [2.04, 4.93, 17.06], [0.02, 6.92, 17.54], [-0.01, 0.44, 18.0], [2.05, 2.43, 18.44], [-0.01, 4.43, 19.02], [2.06, 6.43, 19.52], [2.04, -0.04, 19.99], [0.0, 1.95, 20.48], [2.06, 3.94, 20.97], [-0.0, 5.96, 21.51], [2.05, 7.94, 22.0], [2.05, 1.44, 22.47], [0.0, 3.44, 22.93], [2.05, 5.52, 23.45], [-0.0, 7.49, 24.08], [-0.0, 0.87, 24.5], [4.11, 0.89, 2.12], [4.11, 7.5, 2.55], [6.16, 5.55, 3.17], [4.11, 3.47, 3.69], [6.16, 1.47, 4.15], [6.17, 7.99, 4.63], [4.11, 6.0, 5.13], [6.16, 4.0, 5.66], [4.12, 2.01, 6.17], [6.16, 0.04, 6.64], [6.18, 6.5, 7.1], [4.12, 4.51, 7.67], [6.16, 2.52, 8.2], [4.12, 0.56, 8.68], [4.11, 7.08, 9.03], [6.22, 5.04, 9.57], [4.08, 3.01, 10.24], [6.18, 1.0, 10.72], [6.21, 7.61, 11.16], [4.13, 5.7, 11.35], [6.47, 3.42, 11.89], [4.1, 7.92, 13.32], [4.12, 1.09, 13.84], [6.12, 5.8, 13.29], [6.35, 3.26, 14.62], [4.1, 5.47, 15.19], [6.13, 7.51, 15.48], [6.18, 0.87, 15.95], [4.13, 2.86, 16.42], [6.16, 4.92, 17.03], [4.11, 6.96, 17.54], [4.1, 0.45, 18.01], [6.14, 2.42, 18.48], [4.11, 4.42, 18.98], [6.15, 6.43, 19.52], [6.15, -0.04, 20.0], [4.09, 1.95, 20.47], [6.15, 3.94, 20.98], [4.1, 5.95, 21.5], [6.15, 7.95, 21.99], [6.15, 1.44, 22.47], [4.1, 3.44, 22.93], [6.15, 5.52, 23.45], [4.1, 7.49, 24.08], [4.1, 0.87, 24.5], [8.22, 0.89, 2.13], [8.21, 7.51, 2.54], [10.26, 5.55, 3.15], [8.2, 3.48, 3.69], [10.27, 1.48, 4.15], [10.27, 7.99, 4.63], [8.22, 6.01, 5.11], [10.27, 4.01, 5.62], [8.19, 2.01, 6.14], [10.27, 0.02, 6.59], [10.27, 6.52, 7.1], [8.23, 4.52, 7.61], [10.26, 2.48, 8.05], [8.22, 0.53, 8.62], [8.25, 7.04, 9.12], [10.28, 5.05, 9.56], [8.38, 2.95, 10.06], [10.32, 0.97, 10.75], [10.26, 7.68, 11.23], [8.29, 5.53, 11.51], [10.43, 3.45, 11.97], [8.09, 7.92, 13.31], [8.37, 1.6, 13.1], [10.28, 5.92, 13.35], [10.18, 3.4, 14.65], [8.19, 5.43, 15.1], [10.26, 7.42, 15.61], [10.23, 0.92, 15.88], [8.23, 2.88, 16.58], [10.25, 4.93, 17.06], [8.18, 6.93, 17.54], [8.21, 0.43, 18.0], [10.25, 2.41, 18.51], [8.2, 4.44, 19.03], [10.26, 6.44, 19.52], [10.26, -0.04, 20.01], [8.19, 1.94, 20.48], [10.26, 3.94, 20.99], [8.2, 5.97, 21.51], [10.26, 7.95, 21.99], [10.26, 1.44, 22.47], [8.2, 3.44, 22.93], [10.26, 5.52, 23.45], [8.21, 7.49, 24.08], [8.21, 0.87, 24.5], [4.06, 3.64, 13.09]], "top_of_the_easiest_route_A": [[2.05, 0.47, 0.0], [2.05, 6.83, 0.0], [0.0, 2.59, 0.0], [0.0, 5.06, 1.33], [2.05, 3.0, 1.78], [2.05, 3.0, 24.84], [0.0, 5.06, 25.29], [6.16, 0.47, 0.0], [6.16, 6.83, 0.0], [4.11, 2.59, 0.0], [4.11, 5.06, 1.33], [6.16, 3.0, 1.78], [6.16, 3.0, 24.84], [4.11, 5.06, 25.29], [10.26, 0.47, 0.0], [10.26, 6.83, 0.0], [8.21, 2.59, 0.0], [8.21, 5.06, 1.33], [10.26, 3.0, 1.78], [10.26, 3.0, 24.84], [8.21, 5.06, 25.29], [-0.0, 0.86, 2.11], [-0.0, 7.48, 2.54], [2.05, 5.51, 3.16], [-0.0, 3.42, 3.68], [2.05, 1.41, 4.14], [2.04, 7.92, 4.63], [-0.0, 5.93, 5.11], [2.04, 3.91, 5.62], [-0.0, 1.9, 6.12], [2.04, -0.08, 6.61], [2.05, 6.38, 7.1], [-0.01, 4.38, 7.6], [2.01, 2.37, 8.11], [-0.0, 0.38, 8.61], [-0.01, 6.84, 9.07], [2.05, 4.86, 9.58], [-0.02, 2.84, 10.13], [1.98, 0.86, 10.67], [2.09, 7.36, 10.99], [-0.01, 5.32, 11.55], [2.06, 3.31, 12.0], [-0.04, 7.87, 13.19], [0.05, 1.67, 13.48], [2.1, 5.89, 13.26], [2.07, 3.51, 14.7], [0.04, 5.58, 15.07], [1.98, 7.8, 15.32], [2.09, 1.03, 15.87], [0.07, 3.01, 16.56], [2.02, 5.13, 17.07], [0.04, 7.17, 17.43], [0.01, 0.58, 17.99], [2.05, 2.54, 18.53], [0.02, 4.58, 19.02], [2.04, 6.59, 19.51], [2.08, 0.08, 20.01], [-0.0, 2.05, 20.48], [2.06, 4.05, 20.99], [0.01, 6.06, 21.52], [2.05, 8.03, 21.99], [2.06, 1.5, 22.46], [0.0, 3.5, 22.93], [2.06, 5.58, 23.47], [0.0, 7.52, 24.09], [0.0, 0.9, 24.48], [4.11, 0.86, 2.12], [4.1, 7.48, 2.54], [6.16, 5.5, 3.16], [4.1, 3.42, 3.68], [6.15, 1.41, 4.14], [6.15, 7.92, 4.61], [4.1, 5.93, 5.1], [6.16, 3.9, 5.63], [4.1, 1.91, 6.14], [6.15, -0.08, 6.62], [6.16, 6.39, 7.07], [4.09, 4.38, 7.59], [6.16, 2.38, 8.12], [4.08, 0.38, 8.58], [4.13, 6.86, 9.07], [6.16, 4.89, 9.51], [4.04, 2.81, 10.03], [6.15, 0.78, 10.59], [6.16, 7.39, 11.13], [4.15, 5.31, 11.52], [6.14, 3.25, 11.77], [4.25, 7.94, 13.27], [4.04, 1.26, 12.65], [6.18, 5.77, 13.41], [7.78, 3.46, 13.91], [4.02, 5.75, 15.2], [6.17, 7.68, 15.46], [6.2, 1.35, 15.68], [4.06, 3.1, 16.68], [6.16, 5.09, 16.96], [4.09, 7.14, 17.55], [4.16, 0.6, 17.93], [6.19, 2.59, 18.46], [4.11, 4.62, 19.04], [6.17, 6.56, 19.5], [6.18, 0.09, 19.96], [4.13, 2.06, 20.45], [6.17, 4.05, 20.98], [4.11, 6.06, 21.52], [6.16, 8.02, 21.99], [6.17, 1.5, 22.46], [4.11, 3.5, 22.92], [6.16, 5.58, 23.46], [4.11, 7.52, 24.09], [4.11, 0.9, 24.49], [8.21, 0.86, 2.12], [8.21, 7.48, 2.54], [10.26, 5.51, 3.16], [8.21, 3.42, 3.68], [10.26, 1.41, 4.14], [10.26, 7.92, 4.62], [8.21, 5.93, 5.1], [10.26, 3.91, 5.62], [8.21, 1.91, 6.13], [10.27, -0.09, 6.61], [10.25, 6.38, 7.1], [8.22, 4.38, 7.59], [10.29, 2.37, 8.11], [8.23, 0.38, 8.57], [8.19, 6.87, 9.08], [10.26, 4.86, 9.59], [8.26, 2.8, 10.05], [10.32, 0.84, 10.66], [10.21, 7.38, 11.03], [8.17, 5.31, 11.51], [10.23, 3.27, 12.04], [8.12, 7.94, 13.27], [8.25, 1.14, 12.65], [10.22, 5.86, 13.3], [10.43, 3.51, 14.73], [8.3, 5.78, 15.24], [10.39, 7.78, 15.36], [10.27, 1.04, 15.87], [8.27, 3.13, 16.58], [10.35, 5.15, 17.06], [8.25, 7.15, 17.57], [8.21, 0.63, 17.91], [10.3, 2.57, 18.48], [8.23, 4.61, 19.0], [10.31, 6.58, 19.51], [10.26, 0.08, 19.99], [8.22, 2.06, 20.44], [10.27, 4.05, 20.98], [8.22, 6.06, 21.51], [10.28, 8.02, 21.99], [10.26, 1.5, 22.46], [8.22, 3.5, 22.92], [10.26, 5.58, 23.46], [8.21, 7.52, 24.08], [8.21, 0.9, 24.49], [4.89, 3.36, 14.14]]}, "notes_on_the_results": {"doubts": ["For the Ag interstitial, at the boundary: its highest hop along [1-40] moves 5 atoms at once, by 9.6 Å in all, in a cell only 10.5 Å wide, so its barrier may depend on that width."]}, "run_times": ["search for forms and paths on the learned potential PET-MAD, 2 runs (155 to 157 atoms): 606 to 1,254 s each on 16 vCPUs (Intel Xeon).", "r²SCAN relaxations of forms, paths and saddles in the DFT code, 25 runs (155 to 157 atoms): 75 to 1,729 s each on 16 vCPUs (AMD EPYC, Intel Xeon).", "search for forms and paths on the learned potential PET-MAD, 14 runs (107 to 157 atoms): 2 to 2,481 s each on 8 vCPUs (AMD EPYC, Intel Xeon).", "r²SCAN single point, with a search for lower electronic states, in the DFT code, 24 runs (107 to 157 atoms): 28 to 50 s each on one H200.", "PBEsol stresses of the perfect crystal, for its lattice, in the DFT code (1 atoms): 7 s on 16 vCPUs (AMD EPYC).", "PBEsol single point, with a search for lower electronic states, in the DFT code, 14 runs (107 to 157 atoms): 16 to 32 s each on one H200.", "RPBE stresses of the perfect crystal, for its lattice, in the DFT code (1 atoms): 5 s on 16 vCPUs (AMD EPYC).", "RPBE single point, with a search for lower electronic states, in the DFT code, 14 runs (107 to 157 atoms): 10 to 28 s each on one H200.", "r²SCAN relaxations of forms, paths and saddles in the DFT code, 6 runs (107 to 109 atoms): 90 to 1,063 s each on 8 vCPUs (AMD EPYC, Intel Xeon).", "r²SCAN single point, with a search for lower electronic states, in the DFT code, 3 runs (108 to 109 atoms): 186 to 476 s each on 16 vCPUs (AMD EPYC, Intel Xeon).", "PBEsol single point, with a search for lower electronic states, in the DFT code (108 atoms): 62 s on 16 vCPUs (AMD EPYC).", "RPBE single point, with a search for lower electronic states, in the DFT code (108 atoms): 65 s on 16 vCPUs (AMD EPYC)."]}